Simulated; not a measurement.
{"material": "Pm-3m TmTl(111) on P-3m1 Pr₂O₂Se(0001)", "family": "metals on semiconductors and insulators", "design": {"substrate": "Pr2O2Se", "film": "TmTl", "fit": 1}, "method": "One abrupt interface between two stoichiometric slabs in vacuum, at 0 K, with the film strained to the substrate. Indices are on the axes of each space group's standard setting. Each crystal was relaxed beforehand in r²SCAN+rVV10 in VASP. The learned potential PET-MAD ranked its faces and endings, and with D3 chose the arrangement, and but for magnetic metals and some other magnets set the film's thinning and inner displacements and each slab's far face, which DFT holds as they are. r²SCAN+rVV10 in our DFT code (PAW, 480 eV, dipole correction) relaxed up to 6 Å on each side of the interface, and the same atoms of each slab alone, for up to three pairs of endings. The values are those of the pair with the highest work of separation less the cost of its two cuts, which is the potential's less what the bare slabs gain in DFT. Band edges are those of the unstrained bulk crystals in HSE06, plus any spin–orbit shift from r²SCAN in VASP, lined up by the atoms' potentials in each slab's middle, and followed to the interface along any field there.", "check_against_measurements": {"summary": "The barriers were compared with published measurements on 249 pairs, whatever face was measured and with a pair's two barriers related by its measured gap, and were 0.45 eV off for electrons and 0.53 for holes (root mean square), with the largest misses on wide gaps. Their differences between two substrates under one metal beat predicting none, though for electrons only narrowly without the gaps of over 5 eV, but those between two metals on one substrate didn't: they were 0.44 eV off against 0.38, though 70% of those measured at 0.2 eV or more had the right sign. The works were compared with those of 62 pairs, mostly from liquid drops on ceramics or glass and then raised by 28% (the median by which the solid metals' calculated surface energies exceed their liquids' measured surface tensions), and were 0.76 J/m² too high on average, most of all on nitrides, SiC and diamond, and their differences were worse than predicting none (1.04 against 0.54 J/m²). The dipole is unchecked. Where two metals' barriers were calculated to differ by 0.65 eV or more, the measured difference was typically a third of that, so a ranking of metals is the calculation's, and may not hold in real contacts. The 25 electron barriers that were calculated at 0.6 eV or less, with 1.5 eV or more for holes, were 0.5 eV too low on average. About a fifth of the library was added after this comparison: most of its magnets, ordered alloys and semimetals, every crystal of over 24 atoms, and those with Pr, Nd or a noble gas. Eleven electron barriers with those metals, seven of them Cr's, were then 0.77 eV off, or 0.43 without Cr on BN, which was 2.2 eV too low. Three more were stopped unfinished.", "properties": {"electron barrier": {"bar": "missed, with an error in a change of substrate of 0.63 eV, against a bar of 0.40 and 1.31 for predicting no change", "least_change_taken_as_resolved": "0.65 eV"}, "hole barrier": {"bar": "missed, with an error in a change of substrate of 0.80 eV, against a bar of 0.40 and 1.71 for predicting no change", "least_change_taken_as_resolved": "0.8 eV"}}, "failed": {"a barrier's change between two metals on one substrate": "an error of 0.44 eV, against a bar of 0.40 and 0.38 for predicting no change", "work of separation": "an error in a change of 1.04 J/m², against a bar of 0.45 and 0.54 for predicting no change"}}, "known_limit": "Against measurements of liquid metals on crystals with a gap, this method's works of separation did worse than predicting no change. They are those of ideal, clean faces, and can be many times the measured ones, above all on diamond, SiC and nitrides. Where our DFT code holds a lanthanide's 4f shell in the core, it uses pslibrary's PAW files with an added f projector. That projector was set by agreement with VASP, so a repeat in VASP isn't wholly independent.", "warnings": ["The 4f electrons of Pr and Tm are held in the core, as for a trivalent atom, by pslibrary's PAW files with an added f projector that was set by agreement with VASP.", "In real Pr₂O₂Se, 4f levels can lie inside this gap, which may then be narrower, and neither code has them.", "Nothing tests how far the two crystals would react in time, or whether this interface could be grown. Other faces, endings or oxygen contents can give very different values."], "caution": "Some of these results are doubtful; see the notes after them.", "substrate": {"formula": "Pr2O2Se", "space_group": "P-3m1", "lattice_lengths_A": [4.028, 4.028, 7.082], "face": "(0001)", "cells_in_the_ending": 1, "outer_planes_before_relaxing": "O, Pr at 0.6 Å, Se at 2.7 Å", "on_the_relaxed_bare_face": "each element's outermost atom lies at a depth of 0.0 Å for O, 0.6 Å for Pr and 2.6 Å for Se", "hse06_gap_eV": 3.0, "r2scan_rvv10_gap_without_spin_orbit_coupling_eV": 2.47, "spin_orbit_coupling_included": true, "bare_ionisation_energy_eV": 4.86, "bare_electron_affinity_eV": 1.85}, "film": {"formula": "TmTl", "space_group": "Pm-3m", "lattice_lengths_A": [3.707, 3.707, 3.707], "face": "(111)", "cells_in_the_ending": 1, "outer_planes_before_relaxing": "Tm, Tl at 1.1 Å, Tm at 2.1 Å", "on_the_relaxed_bare_face": "each element's outermost atom lies at a depth of 0.0 Å for Tm and 0.4 Å for Tl", "note": "The lattice lengths are the unstrained crystal's, and the bare levels the strained film's.", "bare_work_function_eV": 3.11}, "fit": "4 cells of TmTl(111) on 7 of Pr₂O₂Se(0001), with [1-10] along [5-4-10], in 98.4 Å² and 153 atoms; the film is strained by +1.6% and +1.6% in the plane and −0.9% along its normal", "values": {"electron_barrier_eV": 0.72, "hole_barrier_eV": 2.28, "work_of_separation_J_per_m2": 1.37, "shortest_distance_across_A": 2.03, "interface_dipole_eV": 0.54}, "standard_errors": {}, "definitions": {"electron_barrier_eV": "The substrate's conduction edge less the Fermi level.", "hole_barrier_eV": "The Fermi level less the substrate's valence edge.", "work_of_separation_J_per_m2": "The energy to part the interface into two relaxed slabs, with the film still strained.", "shortest_distance_across_A": "The shortest distance between an atom of the substrate and one of the film.", "interface_dipole_eV": "How far joining raises the film's levels against the substrate's, from where a common vacuum level puts them."}, "search": ["the learned potential PET-MAD, with D3's dispersion, relaxed 32 placings of 2 pairs of endings, and has a work of separation of 1.20 J/m² for this one", "Pr₂O₂Se ends, before relaxing and in one cell of its face, in O, Pr at 0.6 Å, Se at 2.7 Å", "TmTl ends, before relaxing and in one cell of its face, in Tm, Tl at 1.1 Å, Tm at 2.1 Å", "the potential has no spin, and was given La in place of Pr and Y in place of Tm"], "other_endings": ["in the same DFT with TmTl ending in Tl, Tm at 1.1 Å, Tl at 2.1 Å, which ranks 0.30 J/m² behind: electron barrier 0.81 eV, hole barrier 2.20 eV, dipole +1.52 eV and work of separation 1.04 J/m², with a bare work function of 4.18 eV for TmTl and Tm–O nearest across (its joined cell's furthest atom, of Tm, moved 1.07 Å)"], "bonding": "shortest distance across 2.03 Å (Tm–O, the film's atom first); contacts within 1.17 times their covalent radii and 0.7 Å of both atoms' shortest: Tm–O 4.1 per nm² at 2.03–2.10 Å, Tl–Pr 4.1 per nm² at 3.54–3.90 Å", "structure": {"cell_A": [[-2.014, 10.466, 0.0], [-8.057, -6.977, 0.0], [0.0, 0.0, 48.0]], "symbols": "O Pr Se Pr O O Pr Se Pr O O Pr Se Pr O O Pr Se Pr O O Pr Se Pr O O Pr Se Pr O O Pr Se Pr O O Pr Se Pr O O Pr Se Pr O O Pr Se Pr O O Pr Se Pr O O Pr Se Pr O O Pr Se Pr O O Pr Se Pr O O Pr Se Pr O O Pr Se Pr O O Pr Se Pr O O Pr Se Pr O O Pr Se Pr O O Pr Se Pr O O Pr Se Pr O Tl Tm Tl Tm Tl Tm Tl Tm Tl Tm Tl Tm Tl Tm Tl Tm Tl Tm Tl Tm Tl Tm Tl Tm Tl Tm Tl Tm Tl Tm Tl Tm Tl Tm Tl Tm Tl Tm Tl Tm Tl Tm Tl Tm Tl Tm Tl Tm", "substrate_atoms": 105, "positions_from_the_learned_potential_A": [[-6.04, -1.16, 7.15], [-4.03, -2.33, 7.71], [-6.04, -3.49, 9.8], [-6.04, -1.16, 11.89], [-4.03, -2.33, 12.51], [-6.04, -1.16, 14.28], [-4.03, -2.33, 14.9], [-6.04, -3.49, 16.94], [-6.04, -1.16, 18.97], [-4.03, -2.33, 19.59], [-6.04, -1.16, 21.37], [-4.03, -2.33, 21.98], [-5.95, -3.46, 24.13], [-6.23, -1.08, 26.25], [-3.93, -2.15, 27.0], [-8.06, 2.32, 7.15], [-6.05, 1.16, 7.71], [-8.06, 0.0, 9.8], [-8.06, 2.33, 11.89], [-6.04, 1.16, 12.51], [-8.06, 2.33, 14.28], [-6.04, 1.16, 14.9], [-8.06, 0.0, 16.94], [-8.06, 2.33, 18.97], [-6.04, 1.16, 19.59], [-8.06, 2.33, 21.37], [-6.06, 1.17, 21.99], [-8.09, 0.02, 24.06], [-7.93, 2.32, 26.22], [-6.0, 1.22, 26.49], [-4.03, 2.32, 7.15], [-2.02, 1.16, 7.71], [-4.03, 0.0, 9.8], [-4.03, 2.33, 11.89], [-2.01, 1.16, 12.51], [-4.03, 2.33, 14.28], [-2.01, 1.16, 14.9], [-4.03, 0.0, 16.94], [-4.03, 2.33, 18.97], [-2.01, 1.16, 19.59], [-4.03, 2.33, 21.37], [-2.02, 1.16, 21.96], [-4.08, -0.06, 24.06], [-4.04, 2.25, 26.03], [-2.04, 1.17, 26.44], [-6.04, 5.81, 7.15], [-4.03, 4.65, 7.71], [-6.04, 3.49, 9.8], [-6.04, 5.81, 11.89], [-4.03, 4.65, 12.51], [-6.04, 5.81, 14.28], [-4.03, 4.65, 14.9], [-6.04, 3.49, 16.94], [-6.04, 5.81, 18.97], [-4.03, 4.65, 19.59], [-6.04, 5.81, 21.37], [-4.04, 4.66, 21.98], [-6.07, 3.6, 24.16], [-6.08, 5.9, 26.33], [-4.18, 4.49, 27.05], [-8.06, -4.65, 7.15], [-8.06, 4.65, 7.71], [-0.0, 0.0, 9.8], [-8.06, -4.65, 11.89], [-8.06, 4.65, 12.51], [-8.06, -4.65, 14.28], [-8.06, 4.65, 14.9], [0.0, 0.0, 16.94], [-8.06, -4.65, 18.97], [-8.06, 4.65, 19.59], [-8.06, -4.65, 21.37], [-8.05, 4.66, 21.98], [-9.98, 3.39, 24.08], [-8.15, -4.64, 25.85], [-8.21, 4.86, 27.0], [-2.02, 5.81, 7.15], [-8.06, -2.33, 7.71], [-2.02, 3.49, 9.8], [-2.01, 5.81, 11.89], [-8.06, -2.33, 12.51], [-2.01, 5.81, 14.28], [-8.06, -2.33, 14.9], [-2.01, 3.49, 16.94], [-2.01, 5.81, 18.97], [-8.06, -2.33, 19.59], [-2.01, 5.81, 21.37], [-8.05, -2.31, 21.98], [-2.09, 3.53, 24.0], [-1.94, 5.64, 26.23], [-8.08, -2.47, 26.47], [-2.02, -1.16, 7.15], [-2.02, 8.14, 7.71], [-4.03, 6.98, 9.8], [-2.01, -1.16, 11.89], [-2.01, 8.14, 12.51], [-2.01, -1.16, 14.28], [-2.01, 8.14, 14.9], [-4.03, 6.98, 16.94], [-2.01, -1.16, 18.97], [-2.01, 8.14, 19.59], [-2.01, -1.16, 21.37], [-2.01, 8.12, 21.98], [-3.99, 6.96, 24.27], [-2.05, -0.99, 25.98], [-8.61, 0.27, 27.17], [-7.28, 3.12, 40.85], [-5.27, 0.79, 39.9], [-8.29, 0.21, 39.03], [-7.28, 3.12, 37.69], [-5.26, 0.79, 36.64], [-8.29, 0.21, 35.53], [-7.28, 3.12, 34.47], [-5.27, 0.8, 33.35], [-8.3, 0.17, 32.38], [-7.24, 2.94, 31.22], [-5.26, 0.86, 29.57], [-8.39, 0.17, 29.24], [-6.27, -2.11, 40.85], [-6.27, 6.03, 39.9], [-7.29, -5.02, 39.03], [-6.28, -2.12, 37.69], [-6.27, 6.03, 36.64], [-7.28, -5.02, 35.53], [-6.27, -2.12, 34.47], [-6.28, 6.01, 33.35], [-7.35, -5.09, 32.26], [-6.35, -2.09, 31.17], [-6.26, 5.94, 30.17], [-6.88, -5.37, 29.03], [-3.25, 6.61, 40.85], [-1.24, 4.28, 39.9], [-4.26, 3.7, 39.03], [-3.26, 6.61, 37.69], [-1.24, 4.28, 36.64], [-4.26, 3.7, 35.53], [-3.25, 6.61, 34.47], [-1.21, 4.24, 33.32], [-4.13, 3.59, 32.31], [-3.21, 6.66, 31.28], [-1.09, 4.09, 29.68], [-4.2, 4.01, 29.14], [-2.24, 1.38, 40.85], [-2.25, 9.51, 39.9], [-3.26, -1.53, 39.03], [-2.25, 1.37, 37.69], [-2.24, 9.52, 36.64], [-3.25, -1.53, 35.53], [-2.24, 1.37, 34.47], [-2.27, 9.52, 33.27], [-3.29, -1.41, 32.3], [-2.26, 1.32, 30.86], [-2.44, 9.4, 29.53], [-3.54, -1.8, 29.1]], "relaxed_positions_A": [[-6.04, -1.16, 7.15], [-4.03, -2.33, 7.71], [-6.04, -3.49, 9.8], [-6.04, -1.16, 11.89], [-4.03, -2.33, 12.51], [-6.04, -1.16, 14.28], [-4.03, -2.33, 14.9], [-6.04, -3.49, 16.94], [-6.04, -1.16, 18.97], [-4.03, -2.33, 19.59], [-6.04, -1.16, 21.37], [-4.03, -2.33, 21.99], [-5.98, -3.47, 24.08], [-6.27, -1.07, 26.22], [-4.0, -2.16, 26.93], [-8.06, 2.32, 7.15], [-6.05, 1.16, 7.71], [-8.06, 0.0, 9.8], [-8.06, 2.33, 11.89], [-6.04, 1.16, 12.51], [-8.06, 2.33, 14.28], [-6.04, 1.16, 14.9], [-8.06, 0.0, 16.94], [-8.06, 2.33, 18.97], [-6.04, 1.16, 19.59], [-8.06, 2.33, 21.37], [-6.06, 1.17, 21.99], [-8.1, 0.02, 23.99], [-7.92, 2.3, 26.18], [-5.94, 1.24, 26.42], [-4.03, 2.32, 7.15], [-2.02, 1.16, 7.71], [-4.03, 0.0, 9.8], [-4.03, 2.33, 11.89], [-2.01, 1.16, 12.51], [-4.03, 2.33, 14.28], [-2.01, 1.16, 14.9], [-4.03, 0.0, 16.94], [-4.03, 2.33, 18.97], [-2.01, 1.16, 19.59], [-4.03, 2.33, 21.37], [-2.02, 1.16, 21.98], [-4.1, -0.06, 23.97], [-4.04, 2.3, 25.89], [-2.07, 1.22, 26.33], [-6.04, 5.81, 7.15], [-4.03, 4.65, 7.71], [-6.04, 3.49, 9.8], [-6.04, 5.81, 11.89], [-4.03, 4.65, 12.51], [-6.04, 5.81, 14.28], [-4.03, 4.65, 14.9], [-6.04, 3.49, 16.94], [-6.04, 5.81, 18.97], [-4.03, 4.65, 19.59], [-6.04, 5.81, 21.37], [-4.04, 4.66, 21.98], [-6.08, 3.61, 24.07], [-6.07, 5.91, 26.33], [-4.12, 4.5, 26.95], [-8.06, -4.65, 7.15], [-8.06, 4.65, 7.71], [-0.0, 0.0, 9.8], [-8.06, -4.65, 11.89], [-8.06, 4.65, 12.51], [-8.06, -4.65, 14.28], [-8.06, 4.65, 14.9], [0.0, 0.0, 16.94], [-8.06, -4.65, 18.97], [-8.06, 4.65, 19.59], [-8.06, -4.65, 21.37], [-8.06, 4.66, 21.99], [-10.0, 3.4, 24.04], [-8.14, -4.67, 25.88], [-8.15, 4.81, 26.92], [-2.02, 5.81, 7.15], [-8.06, -2.33, 7.71], [-2.02, 3.49, 9.8], [-2.01, 5.81, 11.89], [-8.06, -2.33, 12.51], [-2.01, 5.81, 14.28], [-8.06, -2.33, 14.9], [-2.01, 3.49, 16.94], [-2.01, 5.81, 18.97], [-8.06, -2.33, 19.59], [-2.01, 5.81, 21.37], [-8.05, -2.31, 21.99], [-2.05, 3.54, 23.94], [-1.94, 5.69, 26.2], [-8.12, -2.49, 26.41], [-2.02, -1.16, 7.15], [-2.02, 8.14, 7.71], [-4.03, 6.98, 9.8], [-2.01, -1.16, 11.89], [-2.01, 8.14, 12.51], [-2.01, -1.16, 14.28], [-2.01, 8.14, 14.9], [-4.03, 6.98, 16.94], [-2.01, -1.16, 18.97], [-2.01, 8.14, 19.59], [-2.01, -1.16, 21.37], [-2.01, 8.13, 21.99], [-4.01, 6.97, 24.19], [-2.11, -0.97, 25.94], [-8.37, 0.16, 27.1], [-7.2, 3.08, 40.55], [-5.19, 0.75, 39.6], [-8.21, 0.17, 38.73], [-7.2, 3.07, 37.39], [-5.18, 0.75, 36.34], [-8.21, 0.17, 35.23], [-7.2, 3.07, 34.17], [-5.16, 0.73, 33.1], [-8.24, 0.14, 32.17], [-7.13, 2.9, 31.06], [-5.2, 0.89, 29.38], [-8.31, 0.15, 29.13], [-6.19, -2.15, 40.55], [-6.2, 5.98, 39.6], [-7.21, -5.07, 38.73], [-6.2, -2.16, 37.39], [-6.19, 5.98, 36.34], [-7.2, -5.07, 35.23], [-6.19, -2.16, 34.17], [-6.19, 5.97, 33.12], [-7.35, -5.13, 32.04], [-6.34, -2.16, 30.98], [-6.18, 5.89, 30.01], [-6.77, -5.53, 28.92], [-3.17, 6.57, 40.55], [-1.16, 4.24, 39.6], [-4.18, 3.66, 38.73], [-3.18, 6.56, 37.39], [-1.16, 4.24, 36.34], [-4.18, 3.66, 35.23], [-3.17, 6.56, 34.17], [-1.17, 4.18, 33.09], [-4.03, 3.49, 32.07], [-3.13, 6.61, 31.02], [-0.93, 4.0, 29.39], [-4.09, 4.0, 28.99], [-2.16, 1.33, 40.55], [-2.17, 9.47, 39.6], [-3.18, -1.58, 38.73], [-2.17, 1.33, 37.39], [-2.16, 9.47, 36.34], [-3.17, -1.58, 35.23], [-2.16, 1.33, 34.17], [-2.22, 9.49, 32.97], [-3.21, -1.46, 32.05], [-2.15, 1.23, 30.52], [-2.49, 9.31, 29.07], [-3.59, -1.84, 28.96]], "largest_force_eV_per_A": 0.07}, "notes_on_the_results": {"warnings": ["The joined cell has rearranged, moving an atom of O in Pr₂O₂Se by 2.0 Å, and another search could end elsewhere."]}, "run_times": ["structure search with the learned potential PET-MAD and D3 (153 atoms): 186 s on 16 vCPUs (AMD EPYC).", "r²SCAN+rVV10 potentials and edges of a bulk crystal in our DFT code (5 atoms): 7 s on 16 vCPUs (AMD EPYC).", "HSE06 band edges of a bulk crystal in our DFT code (5 atoms): 22 s on 16 vCPUs (AMD EPYC).", "r²SCAN+rVV10 relaxation of a slab in our DFT code, 5 runs (48 to 153 atoms): 58 to 1,172 s each on 16 vCPUs (AMD EPYC, Intel Xeon).", "r²SCAN+rVV10 single point of a slab in our DFT code, 2 runs (153 atoms): 323 to 456 s each on 60 vCPUs (AMD EPYC, Intel Xeon).", "r²SCAN+rVV10 single point of a slab in our DFT code, 3 runs (48 to 105 atoms): 31 to 79 s each on 16 vCPUs (AMD EPYC, Intel Xeon)."]}